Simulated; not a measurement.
{"property": "nucleation of a metal on a surface: a small cluster, flat against heaped", "metal": "Mg", "atoms": 3, "substrate": "bare WC(0001), ending in W", "series": ["Mg clusters on bare WC(0001), ending in W, by the number of atoms", "Clusters of 3 atoms on bare WC(0001), ending in W, by the metal", "Clusters of 3 Mg atoms, by the substrate"], "slab": "The slab was cut from the bulk crystal, with 7 atomic layers, and W outermost on both sides. The lowest 3 are held at the bulk's places. Its cell has 84 atoms.", "method": "Plane-wave PAW DFT, with a dipole correction, a 3×3 k-mesh and 0.15 eV of Gaussian smearing, from which the energies are extrapolated to none. r²SCAN+rVV10 (cutoff 450 eV) chose the structures. RPBE (420 eV) and PBEsol (420 eV) relaxed those again wherever they give a value, with no wider search. All are on r²SCAN+rVV10's lattice. In the DFT code each final energy had a search for lower electronic states with collinear spins, which doesn't try every magnetic order. There is no spin–orbit, zero-point or thermal term, and no vibrations were calculated. The free atom is in each method's lowest state, which needn't be the real atom's.", "search": "The learned potentials PET-MAD-S v1.6.0 and PET-OMat-S v1.0.0 (with D3) and a third one relaxed 410 random, grown and altered starts, and any that split or came within 4.3 Å of its periodic image was dropped. r²SCAN+rVV10 at 450 eV on a 2×2 k-mesh shifted off Γ began to relax 14 of their low structures, and went on with 8, of which 3 had the full settings. A potential also chose some of the relaxations' steps, but every structure here ends on DFT's own forces (at most 0.06 eV/Å, or 0.08 in the other relaxed methods).", "definitions": "A cluster is heaped if an atom sits on top of others, or stands over 1.2 Å above one and clearly further from the slab, so an upright one counts. Any other is called flat, and can be tilted, puckered or even three-dimensional. Either may be a saddle. One under which a bond of the slab has parted counts apart, as reacted. Reactions, alloying and defects weren't searched for. But for their difference, the energies are of the lower of flat and heaped, and a positive binding is a gain.", "known_errors": "This method missed our own marks against measurements. In r²SCAN+rVV10, dimers' binding on metals had a median error of 47% (0.09 eV; always guessing the measured median gives 34%), too strong in 6 of 14, with the right sign in 10 of 11 changes over 0.1 eV. Lone atoms' binding, nearly all on metals, had a median error of 26% (0.53 eV; always guessing the measured median gives 15%), too strong in 21 of 26, with the right sign in 48 of 62 changes over 0.1 eV. Whether the flat cluster of six is the lower gave the observed wetting in 50 of 59 pairs, and wrongly said 'wets' in 9 and 'does not wet' in 0, while guessing that metals alone are wetted gets 50. No nitride, silica or passivated face was among these. A search of twice the effort from another seed, on 25 random pairs of this sort, ended over 0.1 eV lower for 8 of 129 structures and as much higher for 1 (by at most 1.2 eV, or 11% of that one's binding against free atoms). It found 6 forms that the first hadn't, and missed 3. With a denser mesh (and a metal one layer thicker) or a wider sheet, the binding per atom of 12 clusters of four against free atoms moved by at most 0.09 eV (2%). Heaped less flat moved by at most 0.11 eV (10% of its mean size), but for one case whose new search missed the lowest heap, by 2.0 eV.", "doubts": ["Some of these results are doubtful; see the notes after them."], "note": "Its heaped form is an upright chain, and not a compact mound.", "energies_eV": {"binding per atom, against lone adatoms": {"r²SCAN+rVV10": 0.16, "RPBE": 0.21, "PBEsol": 0.19}, "binding of the last atom, against a lone adatom": {"r²SCAN+rVV10": 0.31, "RPBE": 0.34, "PBEsol": 0.32}, "energy per atom over the bulk metal": {"r²SCAN+rVV10": -0.33, "RPBE": -0.16, "PBEsol": -0.3}, "binding per atom, against free atoms": {"r²SCAN+rVV10": 2.14, "RPBE": 1.49, "PBEsol": 2.01}}, "agreement_on_the_sign": {"binding per atom, against lone adatoms": "all 3 methods agree"}, "changes_of_form": ["Of the heaped structures that r²SCAN+rVV10 followed, 4 became flat. So the one that is given may be barely stable, or a saddle."], "structures_in_r²SCAN+rVV10": {"surface_cell_ang": [[10.07, 0.0], [-5.04, 8.72]], "flat": {"shape": "planar", "raised_atoms": 0, "distances_between_neighbours_ang": [2.97, 2.97, 2.97], "each_atom's_nearest_in_the_slab_ang": ["W 2.92, W 2.92, W 2.93", "W 2.92, W 2.92, W 2.93", "W 2.92, W 2.92, W 2.93"], "heights_over_the_clean_slab's_highest_atom_but_H_ang": [2.39, 2.39, 2.39], "largest_move_of_a_slab_atom_but_H_ang": 0.06, "atoms'_Hirshfeld_moments_muB": [0.2, 0.1, 0.2], "moment_of_the_cell_muB": 1.7, "work_function_eV": 3.67, "binding_within_the_cluster_lifted_off_and_frozen_eV": 0.53, "binding_of_that_frozen_cluster_to_the_slab_eV": 5.9, "distance_to_its_periodic_image_ang": 7.6, "atoms_from_its_middle_ang": ["Mg -0.86 1.49 0.00", "Mg -0.86 -1.49 0.00", "Mg 1.72 0.00 0.00"], "nearest_slab_atoms_ang": ["W -1.73 0.00 -2.36", "W 0.87 -1.50 -2.35", "W 0.87 1.50 -2.36", "W -1.69 2.93 -2.41", "W -1.69 -2.93 -2.41", "W 3.38 0.00 -2.41"]}, "heaped": {"shape": "a line", "raised_atoms": 2, "distances_between_neighbours_ang": [2.95, 3.15], "each_atom's_nearest_in_the_slab_ang": ["W 2.93, W 2.93, W 2.93", "W 5.58", "W 8.62"], "heights_over_the_clean_slab's_highest_atom_but_H_ang": [2.39, 5.33, 8.48], "largest_move_of_a_slab_atom_but_H_ang": 0.02, "bader_charge_e": 1.09, "atoms'_Hirshfeld_moments_muB": [-0.1, -0.1, -0.3], "moment_of_the_cell_muB": -0.6, "work_function_eV": 3.01, "binding_within_the_cluster_lifted_off_and_frozen_eV": 0.18, "binding_of_that_frozen_cluster_to_the_slab_eV": 2.82, "distance_to_its_periodic_image_ang": 10.1, "atoms_from_its_middle_ang": ["Mg -0.03 -0.11 -3.01", "Mg 0.00 -0.02 -0.07", "Mg 0.02 0.13 3.08"], "nearest_slab_atoms_ang": ["W -0.87 -1.58 -5.40", "W 1.67 -0.11 -5.40", "W -0.87 1.36 -5.40"]}}, "lone_adatom": {"binding_against_the_free_atom_eV": {"r²SCAN+rVV10": 1.98, "RPBE": 1.28, "PBEsol": 1.82}, "in_r²SCAN+rVV10": {"each_atom's_nearest_in_the_slab_ang": ["W 2.87, W 2.87, W 2.87"], "heights_over_the_clean_slab's_highest_atom_but_H_ang": [2.31], "largest_move_of_a_slab_atom_but_H_ang": 0.03, "bader_charge_e": 1.07, "atoms'_Hirshfeld_moments_muB": [0.2], "moment_of_the_cell_muB": 0.5, "work_function_eV": 3.91}}, "free_atom's_unpaired_electrons": {"r²SCAN+rVV10": 0.0, "RPBE": 0.0, "PBEsol": 0.0}, "bulk_metal_cohesive_energy_eV": {"r²SCAN+rVV10": 1.82, "RPBE": 1.33, "PBEsol": 1.72}, "clean_slab_in_r²SCAN+rVV10": {"work_function_eV": 5.18}, "other_runs": "Those of the lone adatom, the clean slab and the other references are in this pair's record of two atoms, and each smaller cluster's in its own.", "notes_on_the_results": {"doubts": ["With 3 Mg, a heaped structure that was about 2.0 eV lower on the rough settings didn't keep that form as it was relaxed further. So the heaped one that is left lies high, and the energies that would rest on it are left out.", "The program questioned the state or energy of the heaped cluster in r²SCAN+rVV10 (density_in_vacuum), the heaped cluster in RPBE (density_in_vacuum) and the heaped cluster in PBEsol (density_in_vacuum)."]}, "run_times": ["relaxations with a learned potential, and not DFT, 3 runs (87 atoms): 1 to 12 s each on one shared H100.", "search for a cluster's structures on the learned potential PET-MAD-S v1.6.0 (87 atoms): 634 s on 8 vCPUs (AMD EPYC).", "search for a cluster's structures on the learned potential PET-OMat-S v1.0.0 (87 atoms): 301 s on 8 vCPUs (Intel Xeon).", "r²SCAN+rVV10 points of a first look at a cluster, in the DFT code, 3 runs (87 atoms): 10 s each on one H100.", "r²SCAN+rVV10 points of a first look at a cluster (first steps chosen on PET-MAD-S v1.6.0, corrected to them), in the DFT code, 6 runs (87 atoms): 17 to 21 s each on one H100.", "r²SCAN+rVV10 points of a first look at a cluster (first steps chosen on PET-OMat-S v1.0.0, corrected to them), in the DFT code, 5 runs (87 atoms): 16 to 31 s each on one H100.", "r²SCAN+rVV10 points that relax a cluster (first steps chosen on PET-OMat-S v1.0.0, corrected to them), in the DFT code, 4 runs (87 atoms): 19 to 42 s each on one H100.", "r²SCAN+rVV10 points that relax a cluster (first steps chosen on PET-MAD-S v1.6.0, corrected to them), in the DFT code (87 atoms): 24 s on one H100.", "r²SCAN+rVV10 points that relax a cluster, with the search for lower states (first steps chosen on PET-OMat-S v1.0.0, corrected to them), in the DFT code (87 atoms): 98 s on one H100.", "r²SCAN+rVV10 points that relax a cluster, with the search for lower states, in the DFT code (87 atoms): 105 s on one H100.", "r²SCAN+rVV10 points that relax a cluster, with the search for lower states (first steps chosen on PET-MAD-S v1.6.0, corrected to them), in the DFT code (87 atoms): 90 s on one H100.", "RPBE points that relax a cluster, with the search for lower states (first steps chosen on PET-OMat-S v1.0.0, corrected to them), in the DFT code (87 atoms): 34 s on one H100.", "PBEsol points that relax a cluster, with the search for lower states (first steps chosen on PET-OMat-S v1.0.0, corrected to them), in the DFT code (87 atoms): 27 s on one H100.", "r²SCAN+rVV10 single points of a cluster lifted off its slab, with the search for lower states, in the DFT code, 2 runs (3 atoms): 10 to 11 s each on one H100.", "RPBE points that relax a cluster, with the search for lower states (first steps chosen on PET-MAD-S v1.6.0, corrected to them), in the DFT code (87 atoms): 37 s on one H100.", "PBEsol points that relax a cluster, with the search for lower states (first steps chosen on PET-MAD-S v1.6.0, corrected to them), in the DFT code (87 atoms): 59 s on one H100."]}